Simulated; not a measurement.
{"series": "Ordered monolayers: R = butyl; bare Al(111); 4.84 molecules per nm²", "what_changes": "the head", "about": "These values are gathered from the members' own records, and the series may have further members that aren't given here. A pair of members is compared in the methods that have both. The methods disagree on it if two put it in opposite orders, each by more than any stated margin, and it's otherwise too close to tell if one is within that margin. Signs are counted likewise. A percentage is null where the mean size is within the margin. Agreement between methods doesn't show that they're right.", "quantities": [{"quantity": "the energy of the equation, per molecule, in eV", "methods_and_checks": ["Plane-wave PAW DFT in VASP 6.6.1, at 0 K with no vibrations. rev-vdW-DF2 relaxed the structures, and r²SCAN+rVV10, optB88-vdW and BEEF-vdW are single points on those. This slab is thin: in single points with six more planes, three layers bound 0.05 to 0.14 eV (3 to 4%) more weakly, and their changes of work function were up to 0.1 eV (8%) more negative. These calculations missed our marks against measured monolayers, as their changes of work function are off by 69 to 87%, mostly too negative, and their energies are unchecked. A second, harder search of 55 random layers found a packing over 0.1 eV lower for 3 of them, by up to 0.3 eV (16%). It moved their changes of work function, which depend strongly on the packing, by about 0.14 eV (12%) on average, and by up to 1.6 eV."], "members": [{"member": "R–COOH → RCOO* + ½ H₂", "rev-vdW-DF2": -2.03, "r²SCAN+rVV10": -2.04, "optB88-vdW": -2.29, "BEEF-vdW": -1.86}, {"member": "R–C≡CH → RCC* + ½ H₂", "rev-vdW-DF2": -0.76, "r²SCAN+rVV10": -0.69, "optB88-vdW": -0.94, "BEEF-vdW": -0.59}, {"member": "R–NH₂ → RNH₂*", "rev-vdW-DF2": -0.9, "r²SCAN+rVV10": -0.87, "optB88-vdW": -1.03, "BEEF-vdW": -0.6}, {"member": "R–OH → RO* + ½ H₂", "rev-vdW-DF2": -1.39, "r²SCAN+rVV10": -1.21, "optB88-vdW": -1.66, "BEEF-vdW": -1.13}, {"member": "R–PO(OH)₂ → RPO₃* + H₂", "note": "The molecules have pulled 1 Al a cell out of the face, so they may go on to etch it.", "rev-vdW-DF2": -4.15, "r²SCAN+rVV10": -4.3, "optB88-vdW": -4.73, "BEEF-vdW": -3.91}, {"member": "R–PO(OH)₂ → RPO₃H* + ½ H₂", "rev-vdW-DF2": -2.68, "r²SCAN+rVV10": -2.73, "optB88-vdW": -2.98, "BEEF-vdW": -2.28}, {"member": "R–SH → RS* + ½ H₂", "rev-vdW-DF2": -1.42, "r²SCAN+rVV10": -1.37, "optB88-vdW": -1.57, "BEEF-vdW": -1.16}, {"member": "R–SO₃H → RSO₃* + ½ H₂", "rev-vdW-DF2": -2.26, "r²SCAN+rVV10": -2.3, "optB88-vdW": -2.56, "BEEF-vdW": -1.98}], "agreement": {"margin": 0.1, "all methods": {"on_each_member's_sign": {"agree": 8, "disagree": 0}, "on_each_pair's_order": {"agree": 26, "disagree": 0, "too_close_to_tell": 2}}, "r²SCAN+rVV10 against rev-vdW-DF2": {"on_each_member's_sign": {"agree": 8, "disagree": 0}, "on_each_pair's_order": {"agree": 27, "disagree": 0, "too_close_to_tell": 1}, "mean_difference": 0.01, "mean_absolute_difference_as_percent_of_the_mean_size": 3.7, "mean_absolute_difference_in_changes_between_members_as_percent_of_their_mean_size": 9.0}, "optB88-vdW against rev-vdW-DF2": {"on_each_member's_sign": {"agree": 8, "disagree": 0}, "on_each_pair's_order": {"agree": 26, "disagree": 0, "too_close_to_tell": 2}, "mean_difference": -0.271, "mean_absolute_difference_as_percent_of_the_mean_size": 13.9, "mean_absolute_difference_in_changes_between_members_as_percent_of_their_mean_size": 11.9}, "BEEF-vdW against rev-vdW-DF2": {"on_each_member's_sign": {"agree": 8, "disagree": 0}, "on_each_pair's_order": {"agree": 26, "disagree": 0, "too_close_to_tell": 2}, "mean_difference": 0.26, "mean_absolute_difference_as_percent_of_the_mean_size": 13.3, "mean_absolute_difference_in_changes_between_members_as_percent_of_their_mean_size": 6.6}}}, {"quantity": "the change of work function, in eV"}]}